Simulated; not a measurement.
{"reaction": "SiCl(CH3)3 + Zn(C2H5)2 → SiCl(CH2CH3)(CH3)2 + Zn(C2H5)(CH3)", "what": "Exchange of ligands in the gas: CH3 on Si changes places with C2H5 on the Zn of Zn(C2H5)2.", "about": "One reaction of two uncharged molecules in the gas. The first is a precursor for atomic layer or chemical vapour deposition, a fragment of one or the product of its earlier exchanges, and the other a co-reactant, etchant, by-product or radical that it may meet. Such reactions run where doses overlap, and are only analogues of those on a surface. The reaction was listed by rule, so the same pair may react faster in another way, and its molecules may never have been made. Each is taken as a monomer, though some, such as BH3 and many of Al's, dimerise. Formulas show which atoms are joined, and no multiple bonds.", "method": {"program": "PySCF 2.15.1, in Gaussian basis sets with density fitting. Elements beyond Kr have scalar-relativistic core potentials, and lighter ones no relativity.", "search": "The learned potential OrbMol-v2 searched each molecule's shapes, conformers and spins. It sought the path from random guesses with the bonds half made, and by drawing the free molecules together, and followed each saddle down on both sides. Isomers of one complex are taken to interconvert freely.", "structures": "The lowest few forms of each molecule and the lowest path's saddles were relaxed in ωB97X-D3(BJ), in def2-TZVP with def2-SVP on C and H. So were that path's intermediates, and the reactants' complex and the deepest one where the potential binds them by over 34 kJ/mol, in one whole spin. That functional also gave the harmonic vibrations (by finite differences), the dipoles, the Mayer bond orders and the Hirshfeld charges, whose free atoms are spherical, spin-restricted Hartree–Fock ones.", "energies": "Single points on those structures in def2-TZVPD, with no counterpoise correction. ωB97M-V is the main method, and each molecule has the spin that is lowest in it. Open shells are unrestricted, and so is a singlet saddle, pair's complex or molecule with a partly filled d shell, where ωB97X-D3(BJ) finds that lower. Those states were tested for stability only in that functional, from which the others start. The d⁰ molecules of Cr, Ru and Os were tested too, unless a doubt says otherwise, but are taken as open shells only where all four functionals prefer that by 8 kJ/mol or more, since exact exchange favours it. Other singlet molecules are restricted and untested. r²SCAN has no exact exchange, and usually puts barriers too low. Spin–orbit coupling is left out, but for the levels of free O, OH and halogen atoms, which are from separate first-order PBE0 runs in our DFT code.", "CCSD(T)": "On restricted Hartree–Fock orbitals with a frozen core, in def2-TZVPP, plus MP2's change on going to def2-QZVPP. It isn't extrapolated to a complete basis. Transition metals' outer s and p shells, and the d shells of Ga to Br and In to I, are correlated in these valence bases with no counterpoise correction, which overbinds their saddles and complexes (by up to 26 kJ/mol, or 39%, in a few tests in MP2).", "thermal_terms": "Ideal gases at 1 bar, of rigid rotors with unscaled harmonic vibrations, each in one conformer. The entropy of modes under about 100 cm⁻¹ is damped by Grimme's formula. All the methods share these terms."}, "known_errors": ["Against measurements on small molecules, ωB97M-V missed three of our five marks. Its reaction enthalpies are off by 7 kJ/mol on average (8%) in 27 cases with no transition metal, which passed, and by 20 (24%) in 14 with one, which missed. Its 16 rates of abstraction are off threefold on average, which passed. Its 12 other rates are off twentyfold, and their changes between like cases by 106%, which missed. The worst are its only two of transition metals: Ti(NMe2)4 with NH3 is ten million times too slow, for no known reason, and Fe(CO)4 with H2, which changes spin, 20,000 times too fast. Its 20 activation energies are off by 7 kJ/mol (42%), which missed. In that order CCSD(T), which lacks that Ti case, is off by 6%, 16%, elevenfold, eightfold and 21%. Four more cases have no calculated rate. Nearly all the rates are of silanes and germanes, and none is of Mo, W, Ru, Rh or Ir, nor of an exchange between centres, a silylation, an addition to an oxo or a transfer of O.", "In 47 random cases with a rate, most of them small, a separate search from other random starts gave one over ten times higher in 1 (2%), by 300,000 times, and over ten times lower in 2.", "DFT refines only the potential's lowest saddle for a stage, unless that fails. "], "molecules": {"SiCl(CH3)3": {"spin": "singlet", "reacting_bonds": ["Si–C 1.86 Å, order 1.15"], "charges_e": ["Si +0.39"], "dipole_D": 2.32, "symmetry_number": 3}, "Zn(C2H5)2": {"spin": "singlet", "reacting_bonds": ["Zn–C 1.96 Å, order 0.97"], "charges_e": ["Zn +0.48"], "dipole_D": 0.13, "symmetry_number": 2}, "SiCl(CH2CH3)(CH3)2": {"spin": "singlet", "reacting_bonds": ["Si–C 1.87 Å, order 1.09"], "charges_e": ["Si +0.39"], "dipole_D": 2.28, "symmetry_number": 1}, "Zn(C2H5)(CH3)": {"spin": "singlet", "reacting_bonds": ["Zn–C 1.94 Å, order 1.01"], "charges_e": ["Zn +0.48"], "dipole_D": 0.09, "symmetry_number": 1}}, "reaction_enthalpy_at_298_K_kJ_mol": {"ωB97M-V": -11.3, "PW6B95-D3(BJ)": -10.1, "PBE0-D3(BJ)": -10.2, "r²SCAN-D4": -9.2, "CCSD(T)": -9.0, "range": "2.3 kJ/mol, 23% of their mean size", "signs": "agree"}, "of_which_zero_point_kJ_mol": -0.5, "reaction_entropy_at_298_K_J_mol_K": 15.5, "ωB97M-V_reaction_free_energy_at_1_bar_kJ_mol": {"100 °C": -17.0, "200 °C": -18.3, "300 °C": -19.6, "400 °C": -20.9}, "paths": [{"whole_spin": "singlet", "tries": 176, "path": "The lowest found, which DFT didn't confirm whole, so it has no rate. A lower one may exist.", "stages": [{"no_saddle_in_DFT": "The potential has one between the reactants' complex and the products' complex. DFT converged one from it, but its descents didn't reach those minima.", "electronic_energy_of_the_potentials_saddle_over_the_free_reactants_kJ_mol": {"ωB97M-V": 161.7, "PW6B95-D3(BJ)": 151.6, "PBE0-D3(BJ)": 156.9, "r²SCAN-D4": 157.9, "range": "10.1 kJ/mol, 6% of their mean size", "signs": "agree"}}]}], "run_times": ["search over shapes, conformers and spins, with the learned potential OrbMol-v2, 4 runs (12 to 17 atoms): 16 to 30 s each on 4 vCPUs (AMD EPYC, Intel Xeon).", "ωB97X-D3(BJ) relaxations and vibrations, and single points in four functionals, in PySCF, 3 runs (14 to 17 atoms): 279 to 460 s each on 8 vCPUs (AMD EPYC, Intel Xeon).", "ωB97X-D3(BJ) relaxations and vibrations, and single points in four functionals, in PySCF (12 atoms): 303 s on 4 vCPUs (Intel Xeon).", "search for a reaction's path, with the learned potential OrbMol-v2, 2 runs (29 atoms): 972 to 1,166 s each on 16 vCPUs (AMD EPYC).", "ωB97X-D3(BJ) saddle search and vibrations, and single points in four functionals, in PySCF (29 atoms): 11,499 s on 16 vCPUs (AMD EPYC).", "CCSD(T) in a triple-zeta basis, and MP2 in that and a quadruple-zeta one, in PySCF, 3 runs (14 to 17 atoms): 504 to 1,568 s each on 16 vCPUs (AMD EPYC).", "CCSD(T) in a triple-zeta basis, and MP2 in that and a quadruple-zeta one, in PySCF (12 atoms): 575 s on 8 vCPUs (AMD EPYC)."]}